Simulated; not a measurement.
{"property": "ideal biaxial strength", "host": "NbAl3", "host_structure": "D0₂₂", "load": "biaxial tension in (1 1 0)", "series": ["Ideal strengths of D0₂₂ NbAl3", "The ideal strength of D0₂₂ crystals in biaxial tension in (1 1 0)"], "definition": "The crystal is stretched equally along x and y, in (1 1 0), as in a strained film. It is free along the normal, and its atoms relax. The stress is the mean of xx and yy. The x axis is along [0 0 1]. The ideal strength is the first peak of the true stress against the engineering strain, along a path that keeps the cell's periodicity and the symmetry that the load leaves. It is an upper bound for a crystal with no defects, and real ones usually fail far below it.", "method": "r²SCAN, PBEsol and RPBE each relaxed the crystal and followed its own path, in VASP 6.6.1 (a patched build), in a cell of 4 atoms with 3,087 k-points and Methfessel–Paxton smearing of 0.2 eV. All values are from plane waves to 600 eV and the PAW datasets Nb_sv_GW and Al. Stresses were corrected for the basis's Pulay stress. An optimiser of ours relaxed whatever the load's symmetry leaves free, until what was left should change the stress by about 1% or 0.02 GPa, though a point, even the peak, can be some 6% high where the crystal is about to give way. The highest point was then nudged, within that symmetry, and relaxed again more tightly. A fall of under 2% or 0.12 GPa isn't counted as a peak. The peak is the highest calculated point, so its strain can be off by half a step, and its stress can be about 2% low. The runs had no spin, and at the highest stress a start from parallel moments found no lower state. r²SCAN's path was tested near its highest stress, and further back if it was unstable there. The test took the phonons by finite displacements (Phonopy), at the 8 wavevectors of a supercell of 32 atoms with 128 k-points, and long waves in every direction from the elastic constants under that stress. It misses instabilities at other wavevectors, and any that has healed by that strain. Wavevectors are in the conventional cell's reciprocal vectors. There is no spin–orbit coupling, zero-point motion or temperature.", "known_errors": "Values of this sort haven't been checked against measurements. In a sample of cases, a finer k-mesh with less smearing moved most peaks by under 1%, but several metals' by up to 7%. Where a curve pauses, the mesh can also decide whether that pause counts as the first peak, and so change the value severalfold. Single points in a second code, our DFT code, on the same structures gave most peak stresses within 2%, and all over 1 GPa within 6%. A metal's first slope is less certain than its peak. ", "peak_stress_GPa": {"r2SCAN": 25.1, "PBEsol": 24.5, "RPBE": 21.9}, "agreement": "The methods span 3.2 GPa, or 13% of their mean size.", "strain_at_the_peak_percent": {"r2SCAN": 18.0, "PBEsol": 18.0, "RPBE": 18.0}, "how_the_path_ends": {"r2SCAN, PBEsol and RPBE": "The stress passes through a smooth peak."}, "earlier_instability": "In r²SCAN the path becomes unstable at about 13.5% strain and 23.9 GPa, which is 95% of its highest stress, by a soft phonon at q = (0.5, -0.5, 0). Beyond that the crystal would leave this path. It may fail there, or turn into a less symmetric form that carries more, which wasn't followed.", "peak_stress_over_modulus_under_this_load_r2SCAN": 0.071, "unstrained_crystal": {"space_group": "I4/mmm (139)", "conventional_cell_to_which_the_indices_refer": {"r2SCAN": {"a_ang": 3.832, "c_ang": 8.572}, "PBEsol": {"a_ang": 3.825, "c_ang": 8.571}, "RPBE": {"a_ang": 3.874, "c_ang": 8.68}}, "modulus_under_this_load_from_the_elastic_constants_r2SCAN_GPa": 353, "the_same_from_a_parabola_through_the_path's_first_three_points_r2SCAN_GPa": 352, "structure_r2SCAN": {"cell_ang": [[4.286, -2.71, 0.0], [4.286, 2.71, 0.0], [-4.286, 0.0, 2.71]], "atoms_ang": ["Nb 0.000 0.000 0.000", "Al 4.286 0.000 0.000", "Al 2.143 -1.355 1.355", "Al 2.143 1.355 1.355"]}}, "path_r2SCAN": {"columns": ["strain_percent", "stress_GPa", "energy_meV_per_atom", "volume_change_percent", "strain_along_z_percent", "the_Al–Al_bond_that_stretches_most_ang"], "rows": ["0.0 | 0.01 | 0.0 | 0.0 | 0.0 | 2.71", "0.8 | 2.72 | 2.2 | 1.4 | -0.2 | 2.731", "2.0 | 6.41 | 13.2 | 3.5 | -0.5 | 2.764", "4.0 | 11.6 | 49.8 | 7.2 | -0.9 | 2.818", "6.0 | 15.7 | 106.1 | 11.0 | -1.2 | 2.872", "8.0 | 18.9 | 178.3 | 14.8 | -1.6 | 2.926", "10.0 | 21.3 | 263.4 | 18.7 | -1.9 | 2.981", "12.0 | 23.1 | 358.5 | 22.7 | -2.2 | 3.035", "14.0 | 24.2 | 461.3 | 26.8 | -2.4 | 3.089", "16.0 | 24.9 | 569.6 | 30.9 | -2.7 | 3.143", "18.0 | 25.1 | 681.3 | 35.2 | -2.9 | 3.197", "20.0 | 24.9 | 794.9 | 39.4 | -3.2 | 3.252", "22.0 | 24.6 | 908.8 | 43.8 | -3.4 | 3.306", "24.0 | 24.0 | 1022.3 | 48.2 | -3.6 | 3.36"]}, "tests_of_stability_r2SCAN": {"columns": ["strain_percent", "lowest_phonon", "stiffness_of_the_softest_long_wave_GPa"], "rows": ["8.0 | 3.00 THz at q = (0.5, -0.5, 0) | 46.9", "12.0 | 1.44 THz at q = (0.5, -0.5, 0) | 33.0", "14.0 | 0.82i THz at q = (0.5, -0.5, 0) | 26.1"]}, "path_PBEsol_strain_percent_and_stress_GPa": "0.0 0.0; 0.8 2.64; 2.0 6.21; 4.0 11.3; 6.0 15.3; 8.0 18.4; 10.0 20.8; 12.0 22.5; 14.0 23.6; 16.0 24.2; 18.0 24.5; 20.0 24.5; 22.0 24.2; 24.0 23.8", "path_RPBE_strain_percent_and_stress_GPa": "0.0 0.0; 0.8 2.39; 2.0 5.66; 4.0 10.2; 6.0 13.9; 8.0 16.6; 10.0 18.8; 12.0 20.2; 14.0 21.2; 16.0 21.7; 18.0 21.9; 20.0 21.8; 22.0 21.6; 24.0 21.1", "at_the_highest_stress_r2SCAN": {"space_group": "Fmmm (69)", "stresses_xx_yy_zz_yz_xz_xy_GPa_tension_positive": [25.4, 24.7, 0.01, 0.0, 0.0, 0.0], "bonds_in_the_cell_with_their_lengths_unstrained_and_here_ang": ["2 Nb–Al: 2.71 to 3.20", "2 Al–Al: 2.71 to 3.20", "8 Nb–Al: 2.87 to 3.27", "8 Al–Al: 2.87 to 3.27", "2 Nb–Al: 2.71 to 2.63", "2 Al–Al: 2.71 to 2.63"], "structure": {"cell_ang": [[5.058, -3.197, 0.0], [5.058, 3.197, 0.0], [-5.058, 0.0, 2.63]], "atoms_ang": ["Nb 0.000 0.000 0.000", "Al 5.058 0.000 0.000", "Al 2.529 -1.599 1.315", "Al 2.529 1.599 1.315"]}}, "run_times": ["r²SCAN relaxation of the crystal, in VASP (4 atoms): 722 s on 16 vCPUs (Intel Xeon).", "r²SCAN relaxations along the path, in VASP, 3 runs (4 atoms): 1,206 to 1,319 s each on 16 vCPUs (AMD EPYC, Intel Xeon).", "r²SCAN single point at the peak, and a trial of moments, in VASP (4 atoms): 680 s on 16 vCPUs (Intel Xeon).", "r²SCAN phonons and stiffness of the unstrained crystal, in VASP (32 atoms): 5,126 s on 32 vCPUs (AMD EPYC).", "r²SCAN phonons and stiffness of the strained crystal, in VASP, 3 runs (32 atoms): 5,166 to 5,603 s each on 32 vCPUs (AMD EPYC, Intel Xeon).", "PBEsol relaxation of the crystal, in VASP (4 atoms): 96 s on 16 vCPUs (AMD EPYC).", "PBEsol relaxations along the path, in VASP (4 atoms): 769 s on 16 vCPUs (Intel Xeon).", "RPBE relaxation of the crystal, in VASP (4 atoms): 73 s on 16 vCPUs (AMD EPYC).", "RPBE relaxations along the path, in VASP (4 atoms): 655 s on 16 vCPUs (AMD EPYC)."]}